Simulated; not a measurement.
{"material": "R-3 ScCl₃(0001) on P6₃mc ZnO(0001)A", "family": "junctions of semiconductors and insulators", "design": {"substrate": "ZnO", "film": "ScCl3", "fit": 1}, "method": "One abrupt interface between two stoichiometric slabs in vacuum, at 0 K, with the film strained to the substrate. Indices are on the axes of each space group's standard setting. Each crystal was relaxed beforehand in r²SCAN+rVV10 in VASP. The learned potential PET-MAD ranked its faces and endings, and with D3 chose the arrangement, and but for magnetic metals and some other magnets set the film's thinning and inner displacements and each slab's far face, which DFT holds as they are. r²SCAN+rVV10 in our DFT code (PAW, 480 eV, dipole correction) relaxed up to 6 Å on each side of the interface, and the same atoms of each slab alone, for up to three pairs of endings. The values are those of the pair with the highest work of separation less the cost of its two cuts, which is the potential's less what the bare slabs gain in DFT. Band edges are those of the unstrained bulk crystals in HSE06, plus any spin–orbit shift from r²SCAN in VASP, lined up by the atoms' potentials in each slab's middle, and followed to the interface along any field there.", "check_against_measurements": {"summary": "The valence offsets were compared with published measurements on 103 pairs, whatever face was measured, and the conduction offsets on 40, many of them derived from measured gaps. They were 0.91 and 0.93 eV off (root mean square). Half of the valence offsets were within 0.38 eV, but 19 missed by over 1 eV, and the worst by 3.9 eV. Sorted afterwards, those with a face that is said to be made neutral by a partly filled plane, or with a warning of a field, did no better than predicting no change, and those with a gap of over 6 eV were about 1.2 eV off. The work and the dipole are unchecked. About a fifth of the library was added after this comparison: most of its magnets, ordered alloys and semimetals, every crystal of over 24 atoms, and those with Pr, Nd or a noble gas.", "properties": {"valence offset": {"bar": "missed, with a mean error in a change of 0.92 eV, against a bar of 0.35 and 1.76 for predicting no change", "least_change_taken_as_resolved": "0.95 eV"}, "conduction offset": {"bar": "missed, with a mean error in a change of 0.70 eV, against a bar of 0.35 and 1.42 for predicting no change", "least_change_taken_as_resolved": "0.95 eV"}}}, "known_limit": "Our DFT code often warns that a k-mesh, which is shifted off Γ, lacks the crystal's symmetry. For 107 bulk crystals with that warning, the HSE06 gaps were within 0.1 eV of VASP's. Its effect on the slabs is untested.", "warnings": ["Nothing tests how far the two crystals would react in time, or whether this interface could be grown. Other faces, endings or oxygen contents can give very different values."], "caution": "Some of these results are doubtful; see the notes after them.", "substrate": {"formula": "ZnO", "space_group": "P6_3mc", "lattice_lengths_A": [3.232, 3.232, 5.202], "face": "(0001)A", "cells_in_the_ending": 4, "outer_planes_before_relaxing": "O, Zn₄ at 2.0 Å, O₄ at 2.6 Å", "on_the_relaxed_bare_face": "each element's outermost atom lies at a depth of 0.0 Å for O and 1.0 Å for Zn", "hse06_gap_eV": 2.52, "r2scan_rvv10_gap_without_spin_orbit_coupling_eV": 1.19, "spin_orbit_coupling_included": true, "bare_ionisation_energy_eV": 7.42, "bare_electron_affinity_eV": 4.9}, "film": {"formula": "ScCl3", "space_group": "R-3", "lattice_lengths_A": [6.348, 6.348, 17.608], "face": "(0001)", "cells_in_the_ending": 1, "outer_planes_before_relaxing": "Cl₃, Sc₂ at 1.4 Å, Cl₃ at 2.8 Å", "on_the_relaxed_bare_face": "each element's outermost atom lies at a depth of 0.0 Å for Cl and 1.4 Å for Sc", "note": "The lattice lengths are the unstrained crystal's, and the bare levels the strained film's.", "hse06_gap_eV": 5.15, "r2scan_rvv10_gap_without_spin_orbit_coupling_eV": 4.08, "spin_orbit_coupling_included": false, "bare_ionisation_energy_eV": 8.9, "bare_electron_affinity_eV": 3.75}, "fit": "1 cell of ScCl₃(0001) on 4 of ZnO(0001)A, with [11-20] along [11-20], in 36.2 Å² and 104 atoms; the film is strained by +1.8% and +1.8% in the plane and −0.3% along its normal", "values": {"valence_offset_eV": -0.41, "conduction_offset_eV": 2.22, "work_of_separation_J_per_m2": 1.22, "shortest_distance_across_A": 1.96, "interface_dipole_eV": 1.07, "alignment": "straddling (type I), with the lower conduction edge in ZnO and the higher valence edge in ZnO"}, "standard_errors": {"valence_offset_eV": 0.15, "conduction_offset_eV": 0.15, "interface_dipole_eV": 0.15}, "definitions": {"valence_offset_eV": "The film's valence edge less the substrate's.", "conduction_offset_eV": "The film's conduction edge less the substrate's.", "work_of_separation_J_per_m2": "The energy to part the interface into two relaxed slabs, with the film still strained.", "shortest_distance_across_A": "The shortest distance between an atom of the substrate and one of the film.", "interface_dipole_eV": "How far joining raises the film's levels against the substrate's, from where a common vacuum level puts them.", "standard_errors": "Rough allowances for tied endings, a field in a slab, charge in r²SCAN's bands or a semimetal's gap on the k-mesh. They aren't statistical, and leave out the method's own error."}, "search": ["the learned potential PET-MAD, with D3's dispersion, relaxed 32 placings of 2 pairs of endings, and has a work of separation of 1.23 J/m² for this one", "ZnO(0001)A is made neutral by a partly filled outer plane, and ends, before relaxing and in 4 cells of its face, in O, Zn₄ at 2.0 Å, O₄ at 2.6 Å", "ScCl₃ ends, before relaxing and in one cell of its face, in Cl₃, Sc₂ at 1.4 Å, Cl₃ at 2.8 Å"], "other_endings": ["in the same DFT with ZnO ending in Zn₃, O₄ at 0.6 Å, Zn₄ at 2.6 Å, which ranks 0.87 J/m² behind: valence offset −3.10 eV, conduction offset −0.48 eV, dipole −0.34 eV and work of separation 0.32 J/m², with a bare ionisation energy of 6.13 eV for ZnO and Cl–Zn nearest across (its joined cell's furthest atom, of Zn, moved 0.36 Å; less sure, for a field in a slab and states deep in a bare slab's gap)"], "bonding": "shortest distance across 1.96 Å (Sc–O, the film's atom first); contacts within 1.17 times their covalent radii and 0.7 Å of both atoms' shortest: Sc–O 5.5 per nm² at 1.96 Å, Cl–Zn 11.1 per nm² at 2.27–2.47 Å", "structure": {"cell_A": [[6.464, 0.0, 0.0], [-3.232, 5.598, 0.0], [0.0, 0.0, 57.6]], "symbols": "O O O Zn Zn Zn Zn O O O O Zn Zn Zn Zn O O O O Zn Zn Zn Zn O O O O Zn Zn Zn Zn O O O O Zn Zn Zn Zn O O O O Zn Zn Zn Zn O O O O Zn Zn Zn Zn O O O O Zn Zn Zn Zn O O O O Zn Zn Zn Zn O Cl Cl Cl Sc Sc Cl Cl Cl Cl Cl Cl Sc Sc Cl Cl Cl Cl Cl Cl Sc Sc Cl Cl Cl Cl Cl Cl Sc Sc Cl Cl Cl", "substrate_atoms": 72, "positions_from_the_learned_potential_A": [[3.26, 3.75, 6.83], [1.61, 0.9, 6.83], [-0.03, 3.75, 6.83], [1.61, 4.39, 7.4], [2.99, 2.0, 7.41], [-1.62, 4.67, 7.34], [0.24, 2.0, 7.41], [1.62, 4.68, 9.34], [3.24, 1.86, 9.34], [-1.62, 4.67, 9.39], [-0.01, 1.86, 9.35], [4.85, 0.93, 9.99], [3.25, 3.74, 9.98], [1.62, 0.91, 9.98], [-0.02, 3.74, 9.98], [4.85, 0.93, 11.95], [3.23, 3.73, 11.95], [1.62, 0.93, 11.95], [-0.0, 3.73, 11.95], [1.62, 4.66, 12.58], [3.23, 1.87, 12.58], [-1.62, 4.66, 12.58], [-0.0, 1.87, 12.58], [1.62, 4.66, 14.56], [3.23, 1.87, 14.56], [-1.62, 4.66, 14.56], [-0.0, 1.87, 14.56], [4.85, 0.93, 15.18], [3.23, 3.73, 15.18], [1.62, 0.93, 15.18], [-0.0, 3.73, 15.18], [4.85, 0.93, 17.16], [3.23, 3.73, 17.16], [1.62, 0.93, 17.16], [-0.0, 3.73, 17.16], [1.62, 4.66, 17.78], [3.23, 1.87, 17.78], [-1.62, 4.66, 17.78], [-0.0, 1.87, 17.78], [1.62, 4.66, 19.76], [3.23, 1.87, 19.76], [-1.62, 4.66, 19.76], [-0.0, 1.87, 19.76], [4.85, 0.93, 20.38], [3.23, 3.73, 20.38], [1.62, 0.93, 20.38], [-0.0, 3.73, 20.38], [4.85, 0.93, 22.36], [3.23, 3.73, 22.36], [1.62, 0.93, 22.36], [-0.0, 3.73, 22.36], [1.62, 4.66, 22.98], [3.23, 1.87, 22.98], [-1.62, 4.66, 22.98], [-0.0, 1.87, 22.98], [1.58, 4.67, 24.97], [3.25, 1.86, 24.96], [-1.58, 4.66, 24.96], [-0.01, 1.87, 24.94], [4.87, 0.94, 25.61], [3.23, 3.75, 25.47], [1.6, 0.94, 25.55], [0.0, 3.7, 25.67], [4.87, 0.97, 27.61], [3.23, 3.78, 27.43], [1.58, 0.99, 27.5], [-0.01, 3.65, 27.67], [1.65, 4.67, 28.12], [3.21, 1.9, 27.92], [-1.6, 4.7, 28.12], [-0.02, 1.79, 28.57], [-0.61, 2.29, 30.67], [2.21, 1.68, 50.77], [-1.03, 3.2, 50.77], [1.9, 5.25, 50.77], [1.03, 3.38, 49.36], [4.26, 1.51, 49.36], [3.08, 3.21, 47.96], [-0.14, 1.68, 47.96], [0.14, 5.24, 47.96], [2.22, 5.41, 44.91], [2.19, 1.34, 44.91], [-1.32, 3.39, 44.91], [4.26, 1.51, 43.51], [-2.2, 5.24, 43.49], [-0.16, 1.35, 42.09], [-0.14, 5.42, 42.09], [3.38, 3.36, 42.09], [-1.02, 3.54, 39.05], [2.19, 5.07, 39.06], [1.91, 1.53, 39.06], [-2.2, 5.24, 37.66], [1.03, 3.38, 37.63], [-0.16, 5.08, 36.23], [3.09, 3.56, 36.23], [0.15, 1.5, 36.24], [2.14, 1.6, 33.13], [-1.16, 3.2, 33.4], [1.87, 5.17, 33.09], [0.72, 3.18, 31.82], [4.41, 1.56, 31.77], [2.65, 2.55, 30.2], [-2.68, 5.42, 29.99], [0.5, 5.16, 30.26]], "relaxed_positions_A": [[3.26, 3.75, 6.83], [1.61, 0.9, 6.83], [-0.03, 3.75, 6.83], [1.61, 4.39, 7.4], [2.99, 2.0, 7.41], [-1.62, 4.67, 7.34], [0.24, 2.0, 7.41], [1.62, 4.68, 9.34], [3.24, 1.86, 9.34], [-1.62, 4.67, 9.39], [-0.01, 1.86, 9.35], [4.85, 0.93, 9.99], [3.25, 3.74, 9.98], [1.62, 0.91, 9.98], [-0.02, 3.74, 9.98], [4.85, 0.93, 11.95], [3.23, 3.73, 11.95], [1.62, 0.93, 11.95], [0.0, 3.73, 11.95], [1.62, 4.66, 12.58], [3.23, 1.87, 12.58], [-1.62, 4.66, 12.58], [0.0, 1.87, 12.58], [1.62, 4.66, 14.56], [3.23, 1.87, 14.56], [-1.62, 4.66, 14.56], [0.0, 1.87, 14.56], [4.85, 0.93, 15.18], [3.23, 3.73, 15.18], [1.62, 0.93, 15.18], [0.0, 3.73, 15.18], [4.85, 0.93, 17.16], [3.23, 3.73, 17.16], [1.62, 0.93, 17.16], [0.0, 3.73, 17.16], [1.62, 4.66, 17.78], [3.23, 1.87, 17.78], [-1.62, 4.66, 17.78], [0.0, 1.87, 17.78], [1.62, 4.66, 19.76], [3.23, 1.87, 19.76], [-1.62, 4.66, 19.76], [0.0, 1.87, 19.76], [4.85, 0.93, 20.38], [3.23, 3.73, 20.38], [1.62, 0.93, 20.38], [0.0, 3.73, 20.38], [4.85, 0.93, 22.36], [3.23, 3.73, 22.36], [1.62, 0.93, 22.36], [0.0, 3.73, 22.36], [1.62, 4.66, 22.98], [3.23, 1.87, 22.98], [-1.62, 4.66, 22.98], [0.0, 1.87, 22.98], [1.58, 4.67, 24.96], [3.25, 1.86, 24.95], [-1.57, 4.66, 24.95], [-0.01, 1.87, 24.94], [4.88, 0.94, 25.62], [3.24, 3.75, 25.48], [1.6, 0.94, 25.55], [0.01, 3.69, 25.68], [4.87, 0.97, 27.61], [3.24, 3.77, 27.42], [1.6, 0.98, 27.49], [0.01, 3.65, 27.68], [1.68, 4.67, 28.16], [3.22, 1.9, 27.94], [-1.59, 4.69, 28.14], [-0.0, 1.79, 28.57], [-0.64, 2.31, 30.68], [2.19, 1.69, 50.8], [-1.04, 3.21, 50.8], [1.89, 5.25, 50.8], [1.01, 3.38, 49.39], [4.25, 1.51, 49.39], [3.07, 3.22, 47.99], [-0.16, 1.68, 47.99], [0.13, 5.24, 47.99], [2.2, 5.41, 44.93], [2.18, 1.34, 44.93], [-1.33, 3.39, 44.93], [4.25, 1.51, 43.54], [-2.22, 5.25, 43.51], [-0.17, 1.35, 42.11], [-0.15, 5.43, 42.11], [3.37, 3.37, 42.11], [-1.03, 3.54, 39.08], [2.18, 5.07, 39.08], [1.9, 1.53, 39.08], [-2.22, 5.25, 37.68], [1.02, 3.38, 37.66], [-0.17, 5.08, 36.26], [3.08, 3.56, 36.26], [0.14, 1.5, 36.26], [2.1, 1.59, 33.11], [-1.2, 3.19, 33.43], [1.86, 5.17, 33.08], [0.68, 3.18, 31.84], [4.38, 1.57, 31.78], [2.61, 2.56, 30.18], [-2.71, 5.42, 29.97], [0.47, 5.17, 30.25]], "largest_force_eV_per_A": 0.023}, "notes_on_the_results": {"warnings": ["The slab of ZnO carries a field, by which its levels are put 1.01 eV higher at the interface than in its middle. The values are less sure for that.", "Alone, the slab of ZnO has states deep in its gap, as a face that isn't fully reconstructed does. Its bare levels, the dipole and the work may therefore be far from a real surface's, and so may the line-up where the crystals hardly bond.", "The joined cell has rearranged, moving an atom of Cl in ScCl₃ by 2.0 Å, and another search could end elsewhere.", "The crystals have begun to react or mix, and the values include that. These atoms have lost at least half of their shortest bonds to their own crystal, and are bonded to the other: 1 Cl of ScCl₃ (from Sc to Zn).", "Alone, the slab of ZnO has rearranged, moving an atom of O by 2.0 Å. Its bare levels are that slab's, and the work is measured against it."]}, "run_times": ["structure search with the learned potential PET-MAD and D3 (104 atoms): 234 s on 16 vCPUs (AMD EPYC).", "r²SCAN+rVV10 potentials and edges of a bulk crystal in our DFT code, 2 runs (4 to 8 atoms): 4 to 7 s each on 16 vCPUs (AMD EPYC).", "HSE06 band edges of a bulk crystal in our DFT code, 2 runs (4 to 8 atoms): 12 to 13 s each on 16 vCPUs (AMD EPYC, Intel Xeon).", "r²SCAN+rVV10 relaxation of a slab in our DFT code, 5 runs (32 to 104 atoms): 19 to 407 s each on 16 vCPUs (AMD EPYC).", "r²SCAN+rVV10 single point of a slab in our DFT code, 5 runs (32 to 104 atoms): 18 to 171 s each on 16 vCPUs (AMD EPYC, Intel Xeon)."]}